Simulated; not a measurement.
{"property": "cleavage", "host": "MgAl2O4", "host_structure": "spinel", "plane": "(1 1 1)", "series": ["The cleavage of spinel MgAl2O4", "The cleavage of spinel crystals on (1 1 1)"], "definition": "The work of separation is the energy to part the crystal at a cut, per unit area, and so is the sum of the two new faces' energies. The rigid one moves the two sides apart with no atom relaxed, and the traction is its slope with the opening. The rigid values are those of the cut that is given, which of those that were tried is the weakest rigidly, without spin. The relaxed ones are those of the slab's own cut, which relaxes lower, and to which any reconstruction, or start that names no cut, belongs. The lowest work also counts any wider cell that was searched. Griffith's toughness is the stress intensity at which a sharp mode-I crack on this plane releases the lowest work, by anisotropic elasticity in plane strain. It is given as a range over the directions of the crack's front. It leaves out lattice trapping and plastic flow, so a ductile metal's real toughness is far higher. The z axis is the plane's normal, so a slab's upper face is (1 1 1).", "method": "r²SCAN in VASP 6.6.1 (a patched build), on 56 atoms that are 18.7 Å thick, in a cell of 5.71 × 5.71 Å at 60°, with about 12.5 Å of vacuum once they're apart. The learned potential PET-MAD ranked 21 cuts of the plane's own cell, and searched the lowest for other forms, in 210 relaxations from shakes and bursts of heat. No wider cell was searched. r²SCAN then relaxed the starts that are listed, and every value and structure here is DFT's. No atom was added or removed, and a reconstruction of a longer period would be missed. Forms in which N or O pairs as in a molecule were left out, where there was any other. Proposed forms in which a layer peels off were left out, since in a metastable crystal they begin another phase. So were clean faces on which the search's heat or hard shakes had put an atom on another element's site, or sunk one metal below another, which takes diffusion. The slab's middle, with 15 of its atoms, was held as in the crystal. The rest was relaxed on 9 k-points, and the energy is on 16 k-points, with Gaussian smearing of 0.07 eV and, where its faces differ, a dipole correction. A relaxation had that only if the slab has a gap and its two vacuum levels differ by over 1 eV. The closed cell has the same points in the plane, and its cut was opened by lengthening its third vector. All values are from plane waves to 600 eV and the PAW datasets Mg, Al and O_GW_new. Stresses were corrected for the basis's Pulay stress. Moments, parallel on each face, were tried on the atoms that lose bonds, in the rigid cut and in any low slab with a gap under 0.6 eV. A magnetic state is given if it's over 4 meV lower, so where moments are just setting in, a traction can be too high by a few per cent of the peak. PBEsol and r²SCAN+rVV10 repeated the key energies, and the traction at r²SCAN's peak, as single points on its structures, strained to their own lattices, but for r²SCAN+rVV10, which is on r²SCAN's. HSE06 repeated the relaxed work on the unstrained structures and 9 k-points, with r²SCAN's change to the finer mesh added. The other functionals had the starting moments of r²SCAN's magnetic states, and tried no others. Bader's charges are from critic2. Neighbours are listed out to 2.34 Å, or to 1.22 times the nearest one's distance if that is more, and gaps are those on the k-mesh. There is no spin–orbit coupling, zero-point motion or temperature.", "known_errors": "On the cases calculated so far, the main method missed its check against published measurements, most of them taken from abstracts or at second hand: Griffith's toughness was off by 31% (0.18 MPa√m) at the median of 37 measured planes of brittle crystals, and too low in 25, and the order was right in 92% of the pairs whose measurements differ by over 30%. The plane of lowest toughness was one that is seen to cleave most readily in 36 of 47 crystals. In a sample of planes, a finer k-mesh or a thicker slab moved the work by under 1%, but by 3% where a face reconstructs deeply. Single points in a second code, our DFT code, on the same structures gave most works within 2%, and all within about 4%. With dispersion a slab still attracts its images: twice the vacuum raised such functionals' works by up to 0.013 J/m², which is 3% of a layered crystal's. A harder search of the wider cells was then added wherever a wider form competes, except in metallic elements, but such a plane may have a still lower one. The traction is that of the cut of the lowest rigid work, and on the learned potential another cut's peak is over 10% lower in 4% of planes.", "doubts": ["Some of these results are doubtful; see the notes after them."], "rigid_work_of_separation_J_per_m2": {"r2SCAN": 6.99, "PBEsol": 6.59, "r2SCAN+rVV10": 7.33}, "relaxed_work_of_separation_J_per_m2": {"r2SCAN": 5.59, "PBEsol": 5.26, "r2SCAN+rVV10": 5.98, "HSE06": 5.37}, "agreement_on_the_lowest_work": "The methods span 0.72 J/m², or 13% of their mean size.", "peak_traction_GPa": {"r2SCAN": 49.3, "PBEsol": 45.8, "r2SCAN+rVV10": 50.2}, "agreement_on_the_traction": "The methods span 4.4 GPa, or 9% of their mean size.", "opening_at_the_peak_r2SCAN_ang": 0.6, "Griffith_toughness_r2SCAN_MPa_sqrt_m": [1.31, 1.33], "stiffness_along_the_normal_r2SCAN_GPa": 412, "cut": {"bonds_broken_in_the_cell": "3 Al–O of 1.92 Å, 2 Mg–O of 1.94 Å", "outermost_atoms": "1 Mg on the upper face and 1 Al on the lower", "gap_between_its_atomic_planes_ang": 0.58, "bonds_broken_per_nm2": 17.7, "rigid_work_per_broken_bond_r2SCAN_eV": 2.46}, "perfect_crystal_r2SCAN": {"space_group": "Fd-3m (227)", "conventional_cell_to_which_the_indices_refer": {"a_ang": 8.077}, "gap_eV": 6.23, "atoms": [{"element": "Al", "neighbours_ang": "6 O at 1.916", "bader_charge_e": 2.51}, {"element": "Mg", "neighbours_ang": "4 O at 1.938", "bader_charge_e": 1.66}, {"element": "O", "neighbours_ang": "3 Al at 1.916, 1 Mg at 1.938", "bader_charge_e": -1.67}]}, "rigid_opening_r2SCAN": {"columns": ["opening_ang", "energy_J_per_m2", "traction_GPa", "gap_eV", "largest_moment_muB"], "rows": ["0 | 0.0 | 0.0 | 6.24 | –", "0.15 | 0.219 | 26.7 | 5.85 | –", "0.3 | 0.738 | 41.0 | 5.3 | –", "0.45 | 1.408 | 47.5 | 4.64 | –", "0.6 | 2.137 | 49.3 | 3.9 | –", "0.8 | 3.111 | 47.5 | 2.89 | –", "1.05 | 4.232 | 41.8 | 1.71 | –", "1.4 | 5.521 | 31.8 | 0.39 | –", "1.9 | 6.427 | 7.41 | 0.0 | 0.26", "2.6 | 6.806 | 3.22 | 0.0 | 0.32", "3.6 | 6.953 | 0.54 | 0.0 | 0.37", "apart | 6.989 | – | 0.0 | 0.38"]}, "starts_on_the_coarser_mesh_r2SCAN": [{"start": "the rigid cut", "work_J_per_m2": 5.9}, {"start": "the rigid cut", "cut": {"bonds_broken_in_the_cell": "4 Al–O of 1.92 Å, 5 Mg–O of 1.94 Å", "outermost_atoms": "1 Mg on the upper face and 1 O on the lower", "shape": "the sides interlock by 1.81 Å"}, "work_J_per_m2": 6.71}, {"start": "the rigid cut", "cut": {"bonds_broken_in_the_cell": "6 Al–O of 1.92 Å, 1 Mg–O of 1.94 Å", "outermost_atoms": "1 Mg on the upper face and 1 O on the lower", "shape": "the sides interlock by 0.77 Å"}, "work_J_per_m2": 8.11}, {"start": "the rigid cut", "cut": {"bonds_broken_in_the_cell": "3 Al–O of 1.92 Å, 2 Mg–O of 1.94 Å", "outermost_atoms": "1 Mg on the upper face and 1 Al on the lower", "gap_between_its_atomic_planes_ang": 0.58}, "work_J_per_m2": 6.95}, {"start": "the potential's lowest", "work_J_per_m2": 5.6}, {"start": "the potential's lowest", "work_J_per_m2": 5.6}, {"start": "the potential's lowest", "cut": {"bonds_broken_in_the_cell": "6 Al–O of 1.92 Å, 1 Mg–O of 1.94 Å", "outermost_atoms": "1 Mg on the upper face and 1 O on the lower", "shape": "the sides interlock by 0.77 Å"}, "work_J_per_m2": 5.91}, {"start": "a trial of moments", "work_J_per_m2": 5.87}, {"start": "a trial of moments", "cut": {"bonds_broken_in_the_cell": "3 Al–O of 1.92 Å, 2 Mg–O of 1.94 Å", "outermost_atoms": "1 Mg on the upper face and 1 Al on the lower", "gap_between_its_atomic_planes_ang": 0.58}, "work_J_per_m2": 6.66}, {"start": "a trial of moments", "work_J_per_m2": 5.59}, {"start": "a trial of moments", "work_J_per_m2": 5.59, "ended": "as the one given"}, {"start": "a trial of moments", "cut": {"bonds_broken_in_the_cell": "6 Al–O of 1.92 Å, 1 Mg–O of 1.94 Å", "outermost_atoms": "1 Mg on the upper face and 1 O on the lower", "shape": "the sides interlock by 0.77 Å"}, "work_J_per_m2": 5.9}, {"start": "a shake of the best", "work_J_per_m2": 5.59}], "relaxed_slab_r2SCAN": {"its_own_cut": {"bonds_broken_in_the_cell": "4 Al–O of 1.92 Å, 3 Mg–O of 1.94 Å", "outermost_atoms": "1 Mg on the upper face and 1 O on the lower", "shape": "the sides interlock by 0.65 Å"}, "slab_gap_eV": 0.0, "work_function_eV": {"upper_face": 2.73, "lower_face": 6.95}, "moment_muB_per_cell": 0.67, "outermost_atoms_of_the_upper_face": [{"element": "Mg", "depth_ang": 0.0, "moved_outwards_ang": 0.24, "moved_sideways_ang": 1.33, "neighbours_ang": "2 O at 1.877, 1 O at 2.001", "bader_charge_e": 1.46, "moment_muB": 0.02}, {"element": "O", "depth_ang": 0.99, "moved_outwards_ang": 0.02, "moved_sideways_ang": 0.23, "neighbours_ang": "1 Al at 1.923, 2 Al at 1.946, 1 Mg at 2.001", "bader_charge_e": -1.7, "moment_muB": 0.0}, {"element": "O", "depth_ang": 0.99, "moved_outwards_ang": -0.1, "moved_sideways_ang": 0.06, "neighbours_ang": "1 Al at 1.824, 1 Al at 1.834, 1 Mg at 1.877", "bader_charge_e": -1.67, "moment_muB": 0.0}, {"element": "Al", "depth_ang": 1.77, "moved_outwards_ang": 0.23, "moved_sideways_ang": 0.12, "neighbours_ang": "2 O at 1.834, 1 O at 1.923, 2 O at 1.989, 1 O at 2.190", "bader_charge_e": 2.52, "moment_muB": 0.0}, {"element": "Al", "depth_ang": 2.17, "moved_outwards_ang": -0.17, "moved_sideways_ang": 0.23, "neighbours_ang": "2 O at 1.813, 1 O at 1.824, 1 O at 1.875, 1 O at 1.947", "bader_charge_e": 2.48, "moment_muB": 0.0}], "outermost_atoms_of_the_lower_face": [{"element": "O", "depth_ang": 0.0, "moved_outwards_ang": -0.23, "moved_sideways_ang": 1.52, "neighbours_ang": "1 Al at 1.706, 1 Mg at 2.045", "bader_charge_e": -1.4, "moment_muB": 0.24}, {"element": "Al", "depth_ang": 1.19, "moved_outwards_ang": -0.19, "moved_sideways_ang": 0.35, "neighbours_ang": "1 O at 1.706, 1 O at 1.819, 2 O at 1.841", "bader_charge_e": 2.45, "moment_muB": 0.0}, {"element": "Mg", "depth_ang": 1.29, "moved_outwards_ang": 0.29, "moved_sideways_ang": 0.14, "neighbours_ang": "1 O at 1.963, 1 O at 2.045, 2 O at 2.073", "bader_charge_e": 1.7, "moment_muB": 0.0}, {"element": "O", "depth_ang": 2.04, "moved_outwards_ang": 0.19, "moved_sideways_ang": 0.08, "neighbours_ang": "1 Al at 1.840, 2 Al at 2.018, 1 Mg at 2.073", "bader_charge_e": -1.68, "moment_muB": 0.0}, {"element": "O", "depth_ang": 2.4, "moved_outwards_ang": -0.05, "moved_sideways_ang": 0.03, "neighbours_ang": "1 Al at 1.813, 2 Al at 1.857", "bader_charge_e": -1.66, "moment_muB": 0.0}], "structure": {"cell_ang": [[5.711, 0.0, 0.0], [2.856, 4.946, 0.0], [0.0, 0.0, 31.8]], "atoms_ang": ["Al -1.361 -0.804 9.831", "Al 0.016 1.582 9.831", "Al 1.427 -0.823 9.712", "O -2.913 -1.615 10.733", "O -1.491 -2.436 6.484", "O 0.021 -1.466 10.975", "O -1.277 0.738 10.942", "Mg 2.849 1.653 11.534", "Al -2.552 -1.824 7.671", "Mg 2.738 1.717 7.774", "O -4.065 -2.436 8.521", "O -2.779 -0.207 8.521", "O -1.458 -2.455 8.981", "O 0.029 -0.016 8.885", "Al 1.428 0.824 14.474", "Al 2.856 3.297 14.474", "Al 4.284 0.824 14.474", "O 0.000 0.000 15.450", "O 1.280 0.715 10.975", "O 2.856 0.179 15.577", "O 1.583 2.384 15.577", "Mg 5.711 3.297 16.223", "Al 0.026 -0.015 12.147", "Mg 5.703 3.303 12.671", "O -1.279 -0.740 13.397", "O 0.001 1.478 13.398", "O 1.285 -0.742 13.419", "O 2.856 1.649 13.498", "Al 4.278 2.470 19.116", "Al 5.707 4.951 19.105", "Al 7.141 2.467 19.105", "O 2.845 1.643 20.119", "O 4.129 2.384 15.577", "O 5.723 1.828 20.235", "O 4.445 4.042 20.235", "Mg 8.562 4.943 20.841", "Al 2.856 1.649 16.806", "Mg 8.567 4.946 17.389", "O 1.583 0.914 18.035", "O 2.856 3.119 18.035", "O 4.129 0.914 18.035", "O 5.711 3.297 18.161", "Al 7.035 4.061 24.028", "Al 8.339 6.574 23.628", "Al 9.863 3.935 23.629", "O 5.510 3.181 24.801", "O 6.980 4.030 20.262", "O 8.567 3.415 24.802", "O 7.241 5.711 24.802", "Mg 12.573 7.259 25.794", "Al 5.713 3.299 21.421", "Mg 11.277 6.511 22.049", "O 4.338 2.505 22.527", "O 5.632 4.704 22.773", "O 6.889 2.525 22.773", "O 8.619 4.976 22.822"]}}, "notes_on_the_results": {"doubts": ["The clean slab's relaxation reaches its held middle, whose bonds changed by up to 1.3% and whose forces reach 1.4 eV/Å. So a thicker slab may give a lower work.", "The clean slab relaxed without the dipole correction, though its faces' levels differ by 4.2 eV. With it its ions would move a little, and those levels with them.", "The cut's two faces differ, and charge or a field can pass between them through so thin a slab. The work may then depend on its thickness. The rigid cut has no gap, as is usual for a polar cut, whose work may be much lower with a stepped cut in a larger cell than was searched."]}, "run_times": ["r²SCAN relaxation of the crystal, in VASP (14 atoms): 159 s on 32 vCPUs (AMD EPYC).", "a search of cuts and their faces on the learned potential PET-MAD (56 atoms): 1,083 s on 16 vCPUs (AMD EPYC).", "r²SCAN relaxation of a slab, in VASP, 12 runs (56 atoms): 842 to 6,556 s each on 32 vCPUs (AMD EPYC, Intel Xeon).", "r²SCAN trial of moments, in VASP, 4 runs (56 atoms): 768 to 8,286 s each on 32 vCPUs (AMD EPYC, Intel Xeon).", "r²SCAN relaxation of a slab, from a shake, in VASP (56 atoms): 7,044 s on 32 vCPUs (Intel Xeon).", "r²SCAN single point of a slab, in VASP, 7 runs (56 atoms): 393 to 6,999 s each on 32 vCPUs (AMD EPYC, Intel Xeon).", "r²SCAN single point of the closed cell, in VASP, 2 runs (56 atoms): 49 to 147 s each on 32 vCPUs (AMD EPYC).", "r²SCAN single point of a partly opened cut, in VASP, 10 runs (56 atoms): 139 to 521 s each on 32 vCPUs (AMD EPYC).", "PBEsol relaxation of the crystal, in VASP (14 atoms): 25 s on 32 vCPUs (AMD EPYC).", "PBEsol single point of the closed cell, in VASP (56 atoms): 304 s on 32 vCPUs (AMD EPYC).", "PBEsol single point of a slab, in VASP, 2 runs (56 atoms): 989 to 6,342 s each on 32 vCPUs (AMD EPYC, Intel Xeon).", "PBEsol single point of a partly opened cut, in VASP (56 atoms): 66 s on 32 vCPUs (Intel Xeon).", "r²SCAN+rVV10 single point of the closed cell, in VASP (56 atoms): 144 s on 32 vCPUs (AMD EPYC).", "r²SCAN+rVV10 single point of a slab, in VASP, 3 runs (56 atoms): 1,557 to 12,334 s each on 32 vCPUs (AMD EPYC, Intel Xeon).", "r²SCAN+rVV10 single point of a partly opened cut, in VASP (56 atoms): 184 s on 32 vCPUs (Intel Xeon).", "HSE06 single point of the closed cell, in VASP (56 atoms): 3,064 s on 32 vCPUs (AMD EPYC).", "HSE06 single point of a slab, in VASP (56 atoms): 28,705 s on 32 vCPUs (AMD EPYC).", "r²SCAN phonons and stiffness of the unstrained crystal, in VASP (14 atoms): 521 s on 32 vCPUs (AMD EPYC)."]}